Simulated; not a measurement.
{"series": "The 180° wall on (010), with the tetragonal pattern kept and the polar layers in register, moving so that each oxygen stays within its own tetrahedron of cations, with Al in place of a cation paired with a vacancy of O, with a charge of +1, at (0, 0, 0) and (0.25, −0.25, 0.25) of the non-polar parent's cell, in a supercell of 216 sites", "what_changes": "the crystal", "about": "These values are gathered from the members' own records, and the series may have further members that aren't given here. A pair of members is compared in the methods that have both. The methods disagree on it if two put it in opposite orders, each by more than any stated margin, and it's otherwise too close to tell if one is within that margin. Signs are counted likewise. A percentage is null where the mean size is within the margin. Agreement between methods doesn't show that they're right.", "quantities": [{"quantity": "the defect's binding energy to the wall, in eV", "methods_and_checks": ["Plane-wave PAW DFT at 0 K in the DFT code. The structures are r²SCAN+rVV10's, and the other methods are single points on those, scaled to their own lattices. No measured binding energy was found. In cells of 1.5 to 2.25 times the area, those of 54 cases in wurtzites changed on average by 7% of their mean size (one more took another form), three in PbTiO₃ by 27% and nine in HfO₂ by 23%."], "members": [{"member": "HfO₂", "note": "Deep in B the defect shifted 1 of the rows beside it by over a third of a reversal. At 2 of its places the flat wall was no minimum, and all or part of it moved with no barrier.", "r²SCAN+rVV10": 0.4, "r²SCAN": 0.401, "PBEsol": 0.347, "LDA": 0.377, "HSE06": 0.399}, {"member": "Hf₀.₅Zr₀.₅O₂ (ordered, in planes that alternate along c)", "note": "Deep in B the defect shifted 2 of the rows beside it by over a third of a reversal. At 2 of its places the flat wall was no minimum, and all or part of it moved with no barrier.", "r²SCAN+rVV10": 0.327, "r²SCAN": 0.283, "PBEsol": 0.284, "LDA": 0.33, "HSE06": 0.278}], "agreement": {"margin": 0.02, "all methods": {"on_each_member's_sign": {"agree": 2, "disagree": 0}, "on_each_pair's_order": {"agree": 1, "disagree": 0}}, "r²SCAN against r²SCAN+rVV10": {"on_each_member's_sign": {"agree": 2, "disagree": 0}, "on_each_pair's_order": {"agree": 1, "disagree": 0}, "mean_difference": -0.0215, "mean_absolute_difference_as_percent_of_the_mean_size": 6.2, "mean_absolute_difference_in_changes_between_members_as_percent_of_their_mean_size": 61.6}, "PBEsol against r²SCAN+rVV10": {"on_each_member's_sign": {"agree": 2, "disagree": 0}, "on_each_pair's_order": {"agree": 1, "disagree": 0}, "mean_difference": -0.048, "mean_absolute_difference_as_percent_of_the_mean_size": 13.2, "mean_absolute_difference_in_changes_between_members_as_percent_of_their_mean_size": 13.7}, "LDA against r²SCAN+rVV10": {"on_each_member's_sign": {"agree": 2, "disagree": 0}, "on_each_pair's_order": {"agree": 1, "disagree": 0}, "mean_difference": -0.01, "mean_absolute_difference_as_percent_of_the_mean_size": 3.6, "mean_absolute_difference_in_changes_between_members_as_percent_of_their_mean_size": 35.6}, "HSE06 against r²SCAN+rVV10": {"on_each_member's_sign": {"agree": 2, "disagree": 0}, "on_each_pair's_order": {"agree": 1, "disagree": 0}, "mean_difference": -0.025, "mean_absolute_difference_as_percent_of_the_mean_size": 6.9, "mean_absolute_difference_in_changes_between_members_as_percent_of_their_mean_size": 65.8}}}, {"quantity": "the highest climb to pass the defect, in the harder direction, less the clean wall's barrier, in eV", "methods_and_checks": ["Plane-wave PAW DFT at 0 K in the DFT code. The structures are r²SCAN+rVV10's, and the other methods are single points on those, scaled to their own lattices. These barriers are for a periodic cell, and none has been checked against a measurement. In AlN eight defects' effects on one changed by 100% of their mean size, on average, in a cell of twice the area."], "members": [{"member": "HfO₂", "note": "Deep in B the defect shifted 1 of the rows beside it by over a third of a reversal. At 2 of its places the flat wall was no minimum, and all or part of it moved with no barrier. The wall rested on only one side of the defect, so no band passes it, and the highest climb is only an estimate from the clean barrier. Switching carries one part of the defect along, and a wall that leaves it behind wasn't calculated. The LDA's value may leave out a well halfway through the step.", "r²SCAN+rVV10": 1.096, "r²SCAN": 1.05, "PBEsol": 1.025, "LDA": 1.117, "HSE06": 1.006}, {"member": "Hf₀.₅Zr₀.₅O₂ (ordered, in planes that alternate along c)", "note": "Deep in B the defect shifted 2 of the rows beside it by over a third of a reversal. At 2 of its places the flat wall was no minimum, and all or part of it moved with no barrier. The wall rested on only one side of the defect, so no band passes it, and the highest climb is only an estimate from the clean barrier. Switching carries one part of the defect along, and a wall that leaves it behind wasn't calculated. The LDA's value may leave out a well halfway through the step.", "r²SCAN+rVV10": 0.975, "r²SCAN": 0.893, "PBEsol": 0.923, "LDA": 1.014, "HSE06": 0.849}], "agreement": {"margin": 0.02, "all methods": {"on_each_member's_sign": {"agree": 2, "disagree": 0}, "on_each_pair's_order": {"agree": 1, "disagree": 0}}, "r²SCAN against r²SCAN+rVV10": {"on_each_member's_sign": {"agree": 2, "disagree": 0}, "on_each_pair's_order": {"agree": 1, "disagree": 0}, "mean_difference": -0.064, "mean_absolute_difference_as_percent_of_the_mean_size": 6.2, "mean_absolute_difference_in_changes_between_members_as_percent_of_their_mean_size": 29.8}, "PBEsol against r²SCAN+rVV10": {"on_each_member's_sign": {"agree": 2, "disagree": 0}, "on_each_pair's_order": {"agree": 1, "disagree": 0}, "mean_difference": -0.0615, "mean_absolute_difference_as_percent_of_the_mean_size": 5.9, "mean_absolute_difference_in_changes_between_members_as_percent_of_their_mean_size": 15.7}, "LDA against r²SCAN+rVV10": {"on_each_member's_sign": {"agree": 2, "disagree": 0}, "on_each_pair's_order": {"agree": 1, "disagree": 0}, "mean_difference": 0.03, "mean_absolute_difference_as_percent_of_the_mean_size": 2.9, "mean_absolute_difference_in_changes_between_members_as_percent_of_their_mean_size": 14.9}, "HSE06 against r²SCAN+rVV10": {"on_each_member's_sign": {"agree": 2, "disagree": 0}, "on_each_pair's_order": {"agree": 1, "disagree": 0}, "mean_difference": -0.108, "mean_absolute_difference_as_percent_of_the_mean_size": 10.4, "mean_absolute_difference_in_changes_between_members_as_percent_of_their_mean_size": 29.8}}}]}